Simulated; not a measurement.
{"formula": "FrCl5", "space_group": "C2/m", "property": "band gap", "method": {"name": "HSE06, without phonons or spin–orbit coupling, but for the values that name the coupling", "program": "dft", "known_error": "In our tests on 150 semiconductors to which it gave 1 to 4 eV, HSE06 missed the measured gap by 0.3 eV on average, and was up to about 1 eV too narrow in ionic ones."}, "notes": ["The change that spin–orbit coupling makes to the gap is from HSE06 made self-consistent with it.", "Coordinates of k are in the reciprocal axes of the conventional cell.", "The remaining notes are on the crystal's structure and ground state.", "Nearly all the compounds of Fr from which the hull is built are copies of like elements' compounds, so a missing competing phase is likelier than usual.", "DFT overbinds the Cl₃⁻ ion. In our test of the free ion, Cl⁻ and Cl₂ bind by 1.07 eV in CCSD(T), but by 1.50 in r²SCAN and 1.29 in HSE06. So a crystal that holds it can seem more stable than it is, by about that difference for each ion. In our tests on three salts of Br₃⁻ and I₃⁻, which are measured from the solid halogens, r²SCAN and HSE06 differed by under 0.1 eV, against 0.6 to 0.7 for those of F₃⁻."], "caution": "The crystal's structure or ground state is in some doubt; see the notes after the results.", "structure": {"cell": {"a": 9.264, "b": 6.651, "c": 7.422, "beta": 126.18}, "sites": [["Fr", "2a", 0, 0, 0], ["Cl", "2c", 0, 0, 0.5], ["Cl", "4i", 0.285, 0, 0.8228], ["Cl", "4i", 0.4443, 0, 0.5856]], "relaxed_in": "r²SCAN+rVV10", "starting_structure": "a guess, made by putting other elements into another crystal's structure, with its cell estimated from like compounds, by learned potentials and a fit to DFT's volumes"}, "values": {"band_gap_eV": 3.51, "gap_type": "indirect, but nearly direct", "valence_top_at": "zone-boundary point k = (0.5, 0.5, −0.5)", "conduction_bottom_at": "zone-boundary point k = (0, 0, 0.5)", "least_direct_gap_eV": 3.53, "least_direct_gap_at": "zone-boundary point k = (1, 0, −0.5)", "band_gap_with_spin_orbit_eV": 3.5, "least_direct_gap_with_spin_orbit_eV": 3.52}, "ground_state": {"method": "r²SCAN+rVV10", "program": "dft", "energy_above_hull_meV_per_atom": 0, "band_gap_eV": 2.5, "band_gap_with_spin_orbit_eV": 2.5, "magnetic_order": "none"}, "notes_on_the_results": {"notes": ["The remaining notes are on the crystal's structure and ground state.", "The crystal's relaxation began in space group Cm with 6 atoms in the primitive cell, and ended within 0.03 Å of the higher symmetry of space group C2/m.", "The crystal's strongest bonds, judged by their lengths, formed layers before its relaxation, and now form a three-dimensional network."]}, "run_times": {"this_property": ["HSE06 single point with band energies, 2 runs (6 atoms): 8 s (3×3×3 k-mesh, bands at 3 k-points) and 16 s (48 k-points, bands at 6 k-points) on 16 vCPUs (Intel Xeon).", "HSE06+SOC single point with band energies (6 atoms, 3×3×3 k-mesh, bands at 3 k-points): 4.3 min on 32 vCPUs (Intel Xeon).", "Together these used 2.4 vCPU-hours."]}}